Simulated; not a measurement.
{"material": "TiAl", "structure_type": "L10", "space_group": "P4/mmm (123)", "method": "Plane-wave PAW DFT in our DFT code, on a perfect, fully ordered crystal. r²SCAN, PBEsol and RPBE each relaxed it at 0 K within its space group, and searched its primitive cell for a lower electronic or magnetic state. Each keeps its own lattice. The main method is r²SCAN, whose lattice and moments any further method takes, with no such search. Spin–orbit coupling is left out unless it's named. The values are thermal means at 295 K over the interpolated bands' Fermi surface, of both spins. ρλ is the resistivity times the mean free path if every state has the same path, and at equal specularity and reflection a lower one usually means that walls and grain boundaries cost less. Its mean is that of the mean conductivity. The ballistic conductance is per area of the named plane. Sheets are counted in the double-zone scheme where the space group sticks bands together. VASP's values are at 0 K, by linear tetrahedra on its own bands. These values have no lab check of their own.", "conventional_cell_by_method": {"r²SCAN": {"a_A": 2.8119, "c_A": 4.0631}, "PBEsol": {"a_A": 2.7951, "c_A": 4.0379}, "RPBE": {"a_A": 2.8462, "c_A": 4.1058}}, "primitive_cell_in_r²SCAN": {"vectors_A": [[2.8119, 0.0, 0.0], [0.0, 2.8119, 0.0], [0.0, 0.0, 4.0631]], "fractional_sites": [["Ti", 0.5, 0.5, 0.5], ["Al", 0.0, 0.0, 0.0]]}, "by_method": {"r²SCAN": {"rho_lambda_1e-16_ohm_m2": {"along a": 8.44, "along c": 10.7, "mean": 9.07}, "ballistic_conductance_1e15_S_m2": {"(001)": 0.707, "(100)": 0.838, "(110)": 0.852, "(101)": 0.838, "(111)": 0.853, "mean over all planes": 0.827}, "area_of_both_spins_per_A2": 33.7, "mean_speed_1e5_m_s": 4.66, "states_per_eV_and_atom": 0.773}, "PBEsol": {"rho_lambda_1e-16_ohm_m2": {"along a": 8.04, "along c": 10.1, "mean": 8.63}, "ballistic_conductance_1e15_S_m2": {"(001)": 0.739, "(100)": 0.884, "(110)": 0.892, "(101)": 0.884, "(111)": 0.89, "mean over all planes": 0.869}, "area_of_both_spins_per_A2": 35.4, "mean_speed_1e5_m_s": 4.3, "states_per_eV_and_atom": 0.881}, "RPBE": {"rho_lambda_1e-16_ohm_m2": {"along a": 8.5, "along c": 10.6, "mean": 9.1}, "ballistic_conductance_1e15_S_m2": {"(001)": 0.711, "(100)": 0.837, "(110)": 0.845, "(101)": 0.837, "(111)": 0.845, "mean over all planes": 0.825}, "area_of_both_spins_per_A2": 33.6, "mean_speed_1e5_m_s": 4.18, "states_per_eV_and_atom": 0.899}, "r²SCAN with spin–orbit coupling": {"rho_lambda_1e-16_ohm_m2": {"along a": 8.44, "along c": 10.7, "mean": 9.07}, "ballistic_conductance_1e15_S_m2": {"(001)": 0.707, "(100)": 0.838, "(110)": 0.852, "(101)": 0.838, "(111)": 0.853, "mean over all planes": 0.827}, "area_of_both_spins_per_A2": 33.7, "mean_speed_1e5_m_s": 4.66, "states_per_eV_and_atom": 0.773}, "LAK": {"rho_lambda_1e-16_ohm_m2": {"along a": 8.62, "along c": 10.5, "mean": 9.16}, "ballistic_conductance_1e15_S_m2": {"(001)": 0.72, "(100)": 0.824, "(110)": 0.837, "(101)": 0.829, "(111)": 0.844, "mean over all planes": 0.819}, "area_of_both_spins_per_A2": 33.4, "mean_speed_1e5_m_s": 4.81, "states_per_eV_and_atom": 0.744}, "TASK": {"rho_lambda_1e-16_ohm_m2": {"along a": 8.68, "along c": 10.4, "mean": 9.18}, "ballistic_conductance_1e15_S_m2": {"(001)": 0.722, "(100)": 0.815, "(110)": 0.837, "(101)": 0.824, "(111)": 0.845, "mean over all planes": 0.817}, "area_of_both_spins_per_A2": 33.3, "mean_speed_1e5_m_s": 5.09, "states_per_eV_and_atom": 0.698}, "HSE06": {"rho_lambda_1e-16_ohm_m2": {"along a": 8.85, "along c": 11.7, "mean": 9.64}, "ballistic_conductance_1e15_S_m2": {"(001)": 0.654, "(100)": 0.781, "(110)": 0.821, "(101)": 0.778, "(111)": 0.819, "mean over all planes": 0.778}, "area_of_both_spins_per_A2": 31.7, "mean_speed_1e5_m_s": 5.88, "states_per_eV_and_atom": 0.569}, "r²SCAN in VASP": {"rho_lambda_1e-16_ohm_m2": {"along a": 8.55, "along c": 10.7, "mean": 9.16}, "ballistic_conductance_1e15_S_m2": {"(001)": 0.707, "(100)": 0.831, "(110)": 0.835, "(101)": 0.826, "(111)": 0.835, "mean over all planes": 0.819}, "area_of_both_spins_per_A2": 33.4, "mean_speed_1e5_m_s": 4.64, "states_per_eV_and_atom": 0.768}}, "mean_rho_lambda": {"range_across_methods_as_percent_of_their_mean": 11.0, "over_copper's_in_the_same_functional": {"r²SCAN": 1.38, "PBEsol": 1.32, "RPBE": 1.31, "r²SCAN with spin–orbit coupling": 1.38, "LAK": 1.39, "TASK": 1.4, "HSE06": 1.46, "r²SCAN in VASP": 1.39}}, "sheets_in_r²SCAN_at_0_K_with_at_least_1_percent_of_the_area": [{"copies": 1, "form": "open", "percent_of_the_area": 95.0, "mean_speed_1e5_m_s": 4.63}, {"copies": 1, "form": "closed, around electrons", "percent_of_the_area": 3.0, "mean_speed_1e5_m_s": 4.95}, {"copies": 4, "form": "closed, around holes", "percent_of_the_area": 1.6, "mean_speed_1e5_m_s": 4.38}], "percent_of_the_projected_states_within_0.1_eV_of_the_Fermi_level_in_r²SCAN": {"Ti s": 4, "Ti p": 1, "Ti d": 81, "Al s": 1, "Al p": 11, "Al d": 1}, "run_times": ["r²SCAN relaxation of the crystal, with a search for lower electronic states, in our DFT code (2 atoms): 42 s on 16 vCPUs (AMD EPYC).", "PBEsol relaxation of the crystal, with a search for lower electronic states, in our DFT code (2 atoms): 16 s on 32 vCPUs (AMD EPYC).", "RPBE relaxation of the crystal, with a search for lower electronic states, in our DFT code (2 atoms): 16 s on 32 vCPUs (AMD EPYC).", "r²SCAN Fermi surface, in our DFT code (2 atoms): 9 s on 16 vCPUs (AMD EPYC).", "PBEsol Fermi surface, in our DFT code (2 atoms): 4 s on 16 vCPUs (AMD EPYC).", "RPBE Fermi surface, in our DFT code (2 atoms): 5 s on 16 vCPUs (AMD EPYC).", "r²SCAN with spin–orbit coupling Fermi surface, in our DFT code (2 atoms): 7 s on 16 vCPUs (AMD EPYC).", "LAK Fermi surface, in our DFT code (2 atoms): 7 s on 16 vCPUs (AMD EPYC).", "TASK Fermi surface, in our DFT code (2 atoms): 5 s on 16 vCPUs (AMD EPYC).", "HSE06 Fermi surface, in our DFT code (2 atoms): 7 s on 16 vCPUs (AMD EPYC)."]}